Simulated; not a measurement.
{"material": "R-3c Ga₂O₃(01-12) on C2/c Ta₂O₅(100)", "family": "junctions of semiconductors and insulators", "design": {"substrate": "Ta2O5", "film": "Ga2O3 R-3c", "fit": 1}, "method": "One abrupt interface between two stoichiometric slabs in vacuum, at 0 K, with the film strained to the substrate. Indices are on the axes of each space group's standard setting. Each crystal was relaxed beforehand in r²SCAN+rVV10 in VASP. The learned potential PET-MAD ranked its faces and endings, and with D3 chose the arrangement, and but for magnetic metals and some other magnets set the film's thinning and inner displacements and each slab's far face, which DFT holds as they are. r²SCAN+rVV10 in our DFT code (PAW, 480 eV, dipole correction) relaxed up to 6 Å on each side of the interface, and the same atoms of each slab alone, for up to three pairs of endings. The values are those of the pair with the highest work of separation less the cost of its two cuts, which is the potential's less what the bare slabs gain in DFT. Band edges are those of the unstrained bulk crystals in HSE06, plus any spin–orbit shift from r²SCAN in VASP, lined up by the atoms' potentials in each slab's middle, and followed to the interface along any field there.", "check_against_measurements": {"summary": "The valence offsets were compared with published measurements on 103 pairs, whatever face was measured, and the conduction offsets on 40, many of them derived from measured gaps. They were 0.91 and 0.93 eV off (root mean square). Half of the valence offsets were within 0.38 eV, but 19 missed by over 1 eV, and the worst by 3.9 eV. Sorted afterwards, those with a face that is said to be made neutral by a partly filled plane, or with a warning of a field, did no better than predicting no change, and those with a gap of over 6 eV were about 1.2 eV off. The work and the dipole are unchecked. About a fifth of the library was added after this comparison: most of its magnets, ordered alloys and semimetals, every crystal of over 24 atoms, and those with Pr, Nd or a noble gas.", "properties": {"valence offset": {"bar": "missed, with a mean error in a change of 0.92 eV, against a bar of 0.35 and 1.76 for predicting no change", "least_change_taken_as_resolved": "0.95 eV"}, "conduction offset": {"bar": "missed, with a mean error in a change of 0.70 eV, against a bar of 0.35 and 1.42 for predicting no change", "least_change_taken_as_resolved": "0.95 eV"}}}, "known_limit": "Our DFT code often warns that a k-mesh, which is shifted off Γ, lacks the crystal's symmetry. For 107 bulk crystals with that warning, the HSE06 gaps were within 0.1 eV of VASP's. Its effect on the slabs is untested.", "warnings": ["This is the B form of Ta₂O₅, which is made under pressure, and not the form of usual films.", "Nothing tests how far the two crystals would react in time, or whether this interface could be grown. Other faces, endings or oxygen contents can give very different values."], "substrate": {"formula": "Ta2O5", "space_group": "C2/c", "lattice_lengths_A": [12.798, 4.838, 5.511], "face": "(100)", "cells_in_the_ending": 1, "outer_planes_before_relaxing": "O₂, Ta₂ at 0.8 Å, O₂ at 1.2 Å, O₂ at 2.5 Å", "on_the_relaxed_bare_face": "each element's outermost atom lies at a depth of 0.0 Å for O and 0.8 Å for Ta", "hse06_gap_eV": 4.69, "r2scan_rvv10_gap_without_spin_orbit_coupling_eV": 3.68, "spin_orbit_coupling_included": true, "bare_ionisation_energy_eV": 8.86, "bare_electron_affinity_eV": 4.18}, "film": {"formula": "Ga2O3", "space_group": "R-3c", "lattice_lengths_A": [4.985, 4.985, 13.421], "face": "(01-12)", "cells_in_the_ending": 1, "outer_planes_before_relaxing": "O₂, Ga₂ at 0.3 Å, O₂ at 1.1 Å, Ga₂ at 1.9 Å", "on_the_relaxed_bare_face": "each element's outermost atom lies at a depth of 0.0 Å for O and 0.4 Å for Ga", "note": "The lattice lengths are the unstrained crystal's, and the bare levels the strained film's.", "hse06_gap_eV": 4.63, "r2scan_rvv10_gap_without_spin_orbit_coupling_eV": 3.53, "spin_orbit_coupling_included": true, "bare_ionisation_energy_eV": 8.15, "bare_electron_affinity_eV": 3.52}, "fit": "1 cell of Ga₂O₃(01-12) on 1 of Ta₂O₅(100), with [2-1-10] along [010], in 26.7 Å² and 92 atoms; the film is strained by +3.6% and −3.0% in the plane and +0.1% along its normal", "values": {"valence_offset_eV": -0.38, "conduction_offset_eV": -0.43, "work_of_separation_J_per_m2": 3.0, "shortest_distance_across_A": 1.9, "interface_dipole_eV": -1.09, "alignment": "staggered (type II), with the lower conduction edge in Ga₂O₃ and the higher valence edge in Ta₂O₅"}, "standard_errors": {}, "definitions": {"valence_offset_eV": "The film's valence edge less the substrate's.", "conduction_offset_eV": "The film's conduction edge less the substrate's.", "work_of_separation_J_per_m2": "The energy to part the interface into two relaxed slabs, with the film still strained.", "shortest_distance_across_A": "The shortest distance between an atom of the substrate and one of the film.", "interface_dipole_eV": "How far joining raises the film's levels against the substrate's, from where a common vacuum level puts them."}, "search": ["the learned potential PET-MAD, with D3's dispersion, relaxed 32 placings, and has a work of separation of 2.88 J/m² for this one", "Ta₂O₅ ends, before relaxing and in one cell of its face, in O₂, Ta₂ at 0.8 Å, O₂ at 1.2 Å, O₂ at 2.5 Å", "Ga₂O₃ ends, before relaxing and in one cell of its face, in O₂, Ga₂ at 0.3 Å, O₂ at 1.1 Å, Ga₂ at 1.9 Å"], "other_endings": [], "bonding": "shortest distance across 1.90 Å (Ga–O, the film's atom first); contacts within 1.17 times their covalent radii and 0.7 Å of both atoms' shortest: Ga–O 7.5 per nm² at 1.90 Å, O–Ta 7.5 per nm² at 2.15 Å", "structure": {"cell_A": [[4.838, 0.0, 0.0], [0.0, 5.511, 0.0], [0.0, 0.0, 50.4]], "symbols": "O O Ta Ta O O O O O O Ta Ta O O O O Ta Ta O O O O O O Ta Ta O O O O Ta Ta O O O O O O Ta Ta O O O O Ga Ga O O Ga Ga O O O O Ga Ga O O Ga Ga O O O O Ga Ga O O Ga Ga O O O O Ga Ga O O Ga Ga O O O O Ga Ga O O Ga Ga O O", "substrate_atoms": 42, "positions_from_the_learned_potential_A": [[0.14, 5.14, 7.46], [4.69, 2.39, 7.46], [1.07, 3.65, 8.27], [3.75, 0.89, 8.27], [2.27, 2.12, 8.28], [2.56, 4.88, 8.28], [4.34, 0.99, 10.06], [0.49, 3.74, 10.07], [2.7, 2.86, 11.4], [2.14, 0.11, 11.4], [3.64, 1.34, 11.8], [1.2, 4.09, 11.8], [4.49, 5.05, 12.61], [0.35, 2.29, 12.61], [2.77, 1.22, 13.72], [2.07, 3.98, 13.72], [3.61, 4.94, 14.53], [1.23, 2.19, 14.53], [4.56, 3.41, 14.92], [0.27, 0.66, 14.92], [1.96, 2.55, 16.26], [2.88, 5.3, 16.26], [0.27, 4.44, 17.61], [4.56, 1.68, 17.61], [1.23, 2.91, 17.99], [3.61, 0.15, 17.99], [2.07, 1.12, 18.81], [2.77, 3.88, 18.81], [0.35, 2.8, 19.91], [4.49, 0.05, 19.91], [1.19, 1.0, 20.74], [3.65, 3.76, 20.73], [2.13, 4.98, 21.12], [2.71, 2.22, 21.12], [4.34, 4.15, 22.46], [0.5, 1.39, 22.46], [2.73, 0.58, 23.87], [2.11, 3.33, 23.87], [3.64, 4.52, 24.2], [1.2, 1.77, 24.2], [4.47, 2.68, 24.92], [0.37, 5.44, 24.92], [1.96, 1.6, 42.94], [2.88, 4.36, 42.94], [3.49, 0.65, 42.53], [1.35, 3.4, 42.53], [0.26, 5.03, 41.97], [4.59, 2.27, 41.97], [1.17, 1.04, 41.15], [3.67, 3.79, 41.15], [2.87, 0.26, 40.71], [1.97, 3.01, 40.71], [4.38, 3.96, 39.36], [0.46, 1.2, 39.36], [1.22, 3.15, 38.99], [3.62, 0.39, 38.98], [2.68, 1.94, 38.24], [2.16, 4.69, 38.23], [3.62, 3.47, 37.47], [1.22, 0.72, 37.47], [0.47, 2.67, 37.13], [4.37, 5.43, 37.13], [1.95, 0.87, 35.7], [2.89, 3.62, 35.7], [3.64, 0.06, 35.36], [1.2, 2.82, 35.36], [0.26, 4.36, 34.6], [4.58, 1.6, 34.6], [1.2, 0.38, 33.84], [3.64, 3.14, 33.84], [2.89, 5.09, 33.5], [1.95, 2.33, 33.5], [4.37, 3.29, 32.07], [0.47, 0.53, 32.07], [1.22, 2.48, 31.73], [3.62, 5.24, 31.73], [2.68, 1.27, 30.97], [2.16, 4.02, 30.97], [3.61, 2.81, 30.21], [1.22, 0.06, 30.21], [0.47, 2.0, 29.88], [4.37, 4.76, 29.88], [1.96, 0.21, 28.44], [2.88, 2.96, 28.44], [3.66, 4.92, 28.11], [1.18, 2.16, 28.11], [0.27, 3.72, 27.38], [4.57, 0.96, 27.38], [1.22, 5.24, 26.62], [3.62, 2.48, 26.62], [2.9, 4.43, 26.2], [1.94, 1.67, 26.2]], "relaxed_positions_A": [[0.14, 5.14, 7.46], [4.69, 2.39, 7.46], [1.07, 3.65, 8.27], [3.75, 0.89, 8.27], [2.27, 2.12, 8.28], [2.56, 4.88, 8.28], [4.34, 0.99, 10.06], [0.49, 3.74, 10.07], [2.7, 2.86, 11.4], [2.14, 0.11, 11.4], [3.64, 1.34, 11.8], [1.2, 4.09, 11.8], [4.49, 5.05, 12.61], [0.35, 2.29, 12.61], [2.77, 1.22, 13.72], [2.07, 3.98, 13.72], [3.61, 4.94, 14.53], [1.23, 2.19, 14.53], [4.56, 3.41, 14.92], [0.27, 0.66, 14.92], [1.96, 2.55, 16.26], [2.88, 5.3, 16.26], [0.27, 4.44, 17.61], [4.56, 1.68, 17.61], [1.23, 2.91, 17.99], [3.61, 0.15, 17.99], [2.07, 1.12, 18.81], [2.77, 3.88, 18.81], [0.35, 2.81, 19.92], [4.49, 0.06, 19.92], [1.19, 1.01, 20.73], [3.65, 3.76, 20.73], [2.13, 4.99, 21.12], [2.7, 2.24, 21.12], [4.35, 4.14, 22.46], [0.49, 1.39, 22.46], [2.72, 0.55, 23.88], [2.11, 3.31, 23.88], [3.65, 4.5, 24.2], [1.19, 1.75, 24.2], [4.47, 2.67, 24.94], [0.37, 5.43, 24.94], [1.96, 1.59, 42.94], [2.88, 4.35, 42.94], [3.49, 0.64, 42.53], [1.35, 3.4, 42.53], [0.26, 5.02, 41.97], [4.59, 2.27, 41.96], [1.17, 1.03, 41.14], [3.67, 3.79, 41.15], [2.87, 0.25, 40.71], [1.97, 3.01, 40.71], [4.38, 3.95, 39.36], [0.46, 1.19, 39.36], [1.22, 3.14, 38.98], [3.62, 0.39, 38.98], [2.68, 1.93, 38.23], [2.16, 4.68, 38.23], [3.62, 3.47, 37.47], [1.22, 0.71, 37.47], [0.47, 2.66, 37.13], [4.37, 5.42, 37.13], [1.95, 0.86, 35.7], [2.89, 3.62, 35.7], [3.64, 0.06, 35.36], [1.2, 2.81, 35.36], [0.26, 4.35, 34.6], [4.58, 1.59, 34.6], [1.2, 0.37, 33.84], [3.64, 3.13, 33.84], [2.89, 5.08, 33.5], [1.95, 2.33, 33.5], [4.37, 3.28, 32.07], [0.47, 0.52, 32.07], [1.22, 2.48, 31.73], [3.62, 5.23, 31.73], [2.69, 1.26, 30.97], [2.15, 4.02, 30.97], [3.62, 2.81, 30.22], [1.22, 0.05, 30.22], [0.47, 2.0, 29.88], [4.37, 4.76, 29.88], [1.96, 0.21, 28.45], [2.87, 2.96, 28.45], [3.65, 4.91, 28.11], [1.18, 2.16, 28.11], [0.27, 3.72, 27.39], [4.57, 0.96, 27.39], [1.22, 5.23, 26.63], [3.61, 2.48, 26.63], [2.9, 4.43, 26.21], [1.93, 1.67, 26.21]], "largest_force_eV_per_A": 0.077}, "run_times": ["structure search with the learned potential PET-MAD and D3 (92 atoms): 251 s on 16 vCPUs (AMD EPYC).", "r²SCAN+rVV10 potentials and edges of a bulk crystal in our DFT code, 2 runs (10 to 14 atoms): 5 to 9 s each on 16 vCPUs (AMD EPYC, Intel Xeon).", "HSE06 band edges of a bulk crystal in our DFT code, 2 runs (10 to 14 atoms): 7 to 10 s each on 16 vCPUs (AMD EPYC).", "r²SCAN+rVV10 relaxation of a slab in our DFT code, 3 runs (42 to 92 atoms): 39 to 133 s each on 16 vCPUs (AMD EPYC, Intel Xeon).", "r²SCAN+rVV10 single point of a slab in our DFT code, 3 runs (42 to 92 atoms): 19 to 122 s each on 16 vCPUs (AMD EPYC)."]}